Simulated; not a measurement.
{"formula": "MnTeI", "space_group": "Pmmn", "property": "magnetic ground state among collinear orders", "method": {"name": "r²SCAN+rVV10", "program": "dft", "known_error": "On oxides and halides that come out as metals without a U in our tests, it told rightly whether a magnet has a net moment or is an antiferromagnet in 25 of 44, and gave moments to 32 of 38 that have no magnetic order. Its competing phases and elements may have used any of our builds. Put on one zero, their energies agreed within 0.13 meV per atom in nine of ten, but about one magnetic run in fifty ended in another state."}, "notes": ["The moments are spins alone, and a site's is that within a sphere whose radius is about 0.4 of its atom's shortest bond.", "The values with spin–orbit coupling rest on a further run, with no atom moved and the spins started along c. All the others leave it out.", "The polarisation is averaged over about 0.1 eV.", "Without a U, r²SCAN+rVV10 can turn an insulating oxide or halide with moments into a metal.", "r²SCAN+rVV10 can give a metal moments that are too large, or that the real one lacks, and can choose the wrong order.", "r²SCAN's large moments on Mn made several metals' volumes over 5% too large in our tests."], "caution": "Some of these results are doubtful; see the notes after them.", "values": {"magnetic_order": "ferromagnetic", "kind_of_order_is_decided_in_this_method": true, "net_moment_μB_per_formula_unit": 4.0, "magnetisation_T": 0.52, "site_moments_μB": {"Mn": 4.11, "Te": -0.19}, "spin_polarisation_at_fermi_level_percent": 100, "whole_band_gap_of_the_insulating_spin_eV": 1.11, "with_spin_orbit": {"sizes_of_spin_moments_μB": {"Mn": 4.12, "Te": 0.18}, "net_spin_moment_μB_per_formula_unit": 4.03}, "without_it_on_the_same_k_points": {"sizes_of_spin_moments_μB": {"Mn": 4.11, "Te": 0.19}, "net_spin_moment_μB_per_formula_unit": 4.0}, "list_of_orders": [{"order": "parallel spins", "energy_meV_per_magnetic_atom": 0}, {"order": "spins opposed in none of the Mn–Mn pairs at 3.90 Å, none at 4.09 Å, none at 5.69 Å and all at 6.83 Å", "energy_meV_per_magnetic_atom": 29}, {"order": "spins opposed in all of the Mn–Mn pairs at 3.90 Å, half at 4.09 Å, none at 5.69 Å and half at 6.83 Å", "energy_meV_per_magnetic_atom": 46}, {"order": "spins opposed in none of the Mn–Mn pairs at 3.90 Å, all at 4.09 Å, none at 5.69 Å and all at 6.83 Å", "energy_meV_per_magnetic_atom": 50}, {"order": "spins opposed in all of the Mn–Mn pairs at 3.90 Å, half at 4.09 Å, all at 5.69 Å and half at 6.83 Å", "energy_meV_per_magnetic_atom": 101}]}, "structure": {"origin_choice": 2, "cell": {"a": 3.9, "b": 5.719, "c": 8.055}, "sites": [["Mn", "2a", 0.25, 0.25, 0.1355], ["Te", "2b", 0.25, 0.75, 0.1071], ["I", "2b", 0.25, 0.75, 0.6245]], "relaxed_in": "r²SCAN+rVV10", "starting_structure": "a guess, made by putting other elements into a structure that a learned potential had relaxed, and scaling its cell"}, "ground_state": {"method": "r²SCAN+rVV10", "program": "dft", "energy_above_hull_meV_per_atom": 88}, "notes_on_the_results": {"notes": ["By their coarse meshes of k-points, the list's energies can be several meV off.", "The crystal's relaxation moved far from the starting structure.", "The pairs that Te bridges at over 140° are Mn–Te–Mn at 5.72 Å (171°).", "This is the lowest state found from 13 collinear starts. The list's distances and energies, per Mn, are from rougher runs with fewer k-points, on the structure relaxed from parallel spins. With the two compared states relaxed and with the full k-points, the best other state lies 21 meV per Mn higher. The list leaves out further states, from +57 up.", "The best other state, which lay at +29 meV per Mn in the rougher runs, has relaxed into a structure that differs from the ground state's by a strain of up to 4.0% and shifts of up to 0.07 Å. A start with parallel spins that is relaxed from there reaches no clearly lower form.", "It is a half-metal, with its gap in the minority spin."]}}